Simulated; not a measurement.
{"series": "Diffusion of N along interfaces of Co (hcp)", "what_changes": "the liner or cap", "about": "These values are gathered from the members' own records, and the series may have further members that aren't given here. A pair of members is compared in the methods that have both. The methods disagree on it if two put it in opposite orders, each by more than any stated margin, and it's otherwise too close to tell if one is within that margin. Signs are counted likewise. A percentage is null where the mean size is within the margin. Agreement between methods doesn't show that they're right.", "quantities": [{"quantity": "activation energy in the easiest direction, in eV", "methods_and_checks": ["Each activation energy counts from the lowest state in its own cell, so an interface that binds the mover can have a higher one than the crystal and still carry more. H, B, C, N and O were made to travel only as interstitials. Guests weren't tried inside the liner or cap. This sort missed its lab check, of activation energies along wires' interfaces. Differences between liners or caps were off by 0.39 eV, or 128% of their measured size. Real liners and caps are often amorphous, and ours are crystals."], "members": [{"member": "coincidence interface of hcp Co(0001) with N-terminated TiN(111)"}, {"member": "coincidence interface of hcp Co(0001) with Ru(0001)"}, {"member": "coincidence interface of hcp Co(0001) with Ta-terminated WC-type TaN(0001)"}, {"member": "coincidence interface of hcp Co(0001) with Ti-terminated TiN(111)"}, {"member": "coincidence interface of hcp Co(0001) with β-Si3N4(0001)"}]}, {"quantity": "segregation energy of the lowest state, in eV (negative where it's bound)", "methods_and_checks": ["Each activation energy counts from the lowest state in its own cell, so an interface that binds the mover can have a higher one than the crystal and still carry more. H, B, C, N and O were made to travel only as interstitials. Guests weren't tried inside the liner or cap. This sort missed its lab check, of activation energies along wires' interfaces. Differences between liners or caps were off by 0.39 eV, or 128% of their measured size. Real liners and caps are often amorphous, and ours are crystals."], "members": [{"member": "coincidence interface of hcp Co(0001) with N-terminated TiN(111)"}, {"member": "coincidence interface of hcp Co(0001) with Ru(0001)"}, {"member": "coincidence interface of hcp Co(0001) with Ta-terminated WC-type TaN(0001)"}, {"member": "coincidence interface of hcp Co(0001) with Ti-terminated TiN(111)"}, {"member": "coincidence interface of hcp Co(0001) with β-Si3N4(0001)"}]}, {"quantity": "activation energy in the easiest direction less the perfect crystal's, in eV", "methods_and_checks": ["Each activation energy counts from the lowest state in its own cell, so an interface that binds the mover can have a higher one than the crystal and still carry more. H, B, C, N and O were made to travel only as interstitials. Guests weren't tried inside the liner or cap. This sort missed its lab check, of activation energies along wires' interfaces. Differences between liners or caps were off by 0.39 eV, or 128% of their measured size. Real liners and caps are often amorphous, and ours are crystals."], "members": [{"member": "coincidence interface of hcp Co(0001) with N-terminated TiN(111)"}, {"member": "coincidence interface of hcp Co(0001) with Ru(0001)"}, {"member": "coincidence interface of hcp Co(0001) with Ta-terminated WC-type TaN(0001)"}, {"member": "coincidence interface of hcp Co(0001) with Ti-terminated TiN(111)"}, {"member": "coincidence interface of hcp Co(0001) with β-Si3N4(0001)"}]}, {"quantity": "activation energy of that mover's dilute flux in the easiest direction less the perfect crystal's, in eV (with the segregation energy counted)", "methods_and_checks": ["Each activation energy counts from the lowest state in its own cell, so an interface that binds the mover can have a higher one than the crystal and still carry more. H, B, C, N and O were made to travel only as interstitials. Guests weren't tried inside the liner or cap. This sort missed its lab check, of activation energies along wires' interfaces. Differences between liners or caps were off by 0.39 eV, or 128% of their measured size. Real liners and caps are often amorphous, and ours are crystals."], "members": [{"member": "coincidence interface of hcp Co(0001) with N-terminated TiN(111)"}, {"member": "coincidence interface of hcp Co(0001) with Ru(0001)"}, {"member": "coincidence interface of hcp Co(0001) with Ta-terminated WC-type TaN(0001)"}, {"member": "coincidence interface of hcp Co(0001) with Ti-terminated TiN(111)"}, {"member": "coincidence interface of hcp Co(0001) with β-Si3N4(0001)"}]}]}